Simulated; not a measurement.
{"series": "On the (111) face of a bixbyite oxide, NbCl₅ converts the oxide: a metal atom leaves with Cl ligands, and the rest of the reagent stays", "what_changes": "the compound", "about": "These values are gathered from the members' own records, and the series may have further members that aren't given here. A pair of members is compared in the methods that have both. The methods disagree on it if two put it in opposite orders, each by more than any stated margin, and it's otherwise too close to tell if one is within that margin. Signs are counted likewise. A percentage is null where the mean size is within the margin. Agreement between methods doesn't show that they're right.", "quantities": [{"quantity": "the energy of the conversion, in eV", "methods_and_checks": ["A model of a step in thermal atomic layer etching. Materials and reagents are varied systematically, so this pair needn't be a known or workable etch. Each value is the energy of its equation's right side less the left, so a large positive one is a very unfavourable step. What isn't in square brackets is a gas. Each gas is the one written molecule, though some would condense or form dimers, as those of Al and Ga do strongly. A conversion counts from the free reagent and the bare surface, so it includes the binding of all that stays. The merely adsorbed reagent may lie far lower, so a negative value doesn't show that the oxide is etched. Plane-wave PAW DFT, with no zero-point terms. Learned potentials proposed the structures, r²SCAN+rVV10 converged them, and any other method is a single point on those. RPBE has no dispersion term, so can put a state that dispersion binds, as it does a large adsorbed molecule, far too high. This sort of step hasn't been checked against measurements on surfaces. With two or more ligands on the atom, one search alone can miss a far lower form. "], "members": [{"member": "In₂O₃", "note": "[surface] + NbCl₅ → [converted surface, 2 Cl] + InCl₃.", "r²SCAN+rVV10": -3.88, "HSE06-D3(BJ)": -4.22, "rev-vdW-DF2": -3.57, "RPBE": -3.29, "ωB97M-V": -4.43}, {"member": "Sc₂O₃", "note": "[surface] + NbCl₅ → [converted surface, 2 Cl] + ScCl₃.", "r²SCAN+rVV10": -3.33, "HSE06-D3(BJ)": -3.54, "rev-vdW-DF2": -2.92, "RPBE": -2.64, "ωB97M-V": -3.75}, {"member": "Y₂O₃", "note": "[surface] + NbCl₅ → [converted surface, 2 Cl] + YCl₃.", "r²SCAN+rVV10": -4.8, "HSE06-D3(BJ)": -4.98, "rev-vdW-DF2": -4.3, "RPBE": -4.2, "ωB97M-V": -5.29}], "agreement": {"margin": 0.03, "all methods but RPBE": {"on_each_member's_sign": {"agree": 3, "disagree": 0}, "on_each_pair's_order": {"agree": 3, "disagree": 0}}, "all methods": {"on_each_member's_sign": {"agree": 3, "disagree": 0}, "on_each_pair's_order": {"agree": 3, "disagree": 0}}, "HSE06-D3(BJ) against r²SCAN+rVV10": {"on_each_member's_sign": {"agree": 3, "disagree": 0}, "on_each_pair's_order": {"agree": 3, "disagree": 0}, "mean_difference": -0.243, "mean_absolute_difference_as_percent_of_the_mean_size": 6.1, "mean_absolute_difference_in_changes_between_members_as_percent_of_their_mean_size": 10.9}, "rev-vdW-DF2 against r²SCAN+rVV10": {"on_each_member's_sign": {"agree": 3, "disagree": 0}, "on_each_pair's_order": {"agree": 3, "disagree": 0}, "mean_difference": 0.407, "mean_absolute_difference_as_percent_of_the_mean_size": 10.2, "mean_absolute_difference_in_changes_between_members_as_percent_of_their_mean_size": 12.9}, "ωB97M-V against r²SCAN+rVV10": {"on_each_member's_sign": {"agree": 3, "disagree": 0}, "on_each_pair's_order": {"agree": 3, "disagree": 0}, "mean_difference": -0.487, "mean_absolute_difference_as_percent_of_the_mean_size": 12.2, "mean_absolute_difference_in_changes_between_members_as_percent_of_their_mean_size": 8.8}, "RPBE against r²SCAN+rVV10": {"on_each_member's_sign": {"agree": 3, "disagree": 0}, "on_each_pair's_order": {"agree": 3, "disagree": 0}, "mean_difference": 0.627, "mean_absolute_difference_as_percent_of_the_mean_size": 15.7, "mean_absolute_difference_in_changes_between_members_as_percent_of_their_mean_size": 6.8}}}]}